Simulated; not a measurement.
{"material": "amorphous Si₅₀Al₃₂Mg₁₈ oxide", "family": "silicate, aluminate and oxynitride glasses", "design": {"Al": 32, "Mg": 18, "Sr": 0, "La": 0, "Y": 0, "Sc": 0, "Ta": 0, "Ti": 0, "nitrogen": 0}, "nominal_atomic_percent": {"Si": 18.8, "Al": 12.03, "Mg": 6.77, "O": 62.41}, "method": "One small cell of this glass, which a learned potential quenched from the melt. r²SCAN in the DFT code relaxed the atoms without spin, in a cell whose volume the potential had set, and HSE06 was run on the result. A gap lies between a cell's highest filled and lowest empty levels at Γ, so tail and defect states count. The formation energy is from the elements' crystals and O₂ and N₂ molecules, with no correction. The quench is many orders of magnitude faster than any real melt's, and the glass has no hydrogen or pores, so a deposited film may be denser or lighter. This composition may crystallise or unmix when it is really melted.", "check_against_measurements": "None of these values has been checked against measurements.", "atoms_in_the_cell": {"Al": 10, "Mg": 6, "O": 51, "Si": 15}, "shows_crystalline_order": false, "formation_energy_ev_per_atom": -2.98, "r2scan_gap_ev": 4.681, "hse06_gap_ev": 5.804, "relaxation": {"converged": true, "steps": 5, "energy_change_ev": -0.062, "largest_force_left_ev_per_angstrom": 0.04}, "structure_from_the_learned_potential": {"cubic_cell_side_angstrom": 10.277, "positions_angstrom": {"Al": [[0.881, 5.116, 0.372], [5.158, 4.755, 4.655], [2.267, 0.377, 9.601], [10.164, 7.524, 5.654], [8.571, 7.521, 8.486], [0.458, 2.232, 9.892], [5.554, 3.415, 2.242], [1.873, 1.518, 2.381], [0.317, 10.229, 4.587], [7.739, 3.096, 4.141]], "Mg": [[0.671, 5.067, 7.853], [8.095, 8.046, 1.438], [0.606, 4.616, 5.018], [5.633, 7.995, 4.155], [1.897, 7.583, 3.247], [7.391, 0.118, 3.679]], "O": [[8.776, 5.795, 8.059], [7.737, 5.067, 10.22], [0.889, 7.617, 1.572], [5.797, 1.897, 7.597], [7.752, 2.404, 5.757], [8.759, 7.236, 4.656], [8.176, 6.203, 2.35], [3.788, 5.273, 8.855], [4.387, 4.866, 6.183], [3.067, 0.576, 3.153], [2.563, 5.006, 1.099], [6.003, 3.357, 4.083], [1.696, 5.613, 3.628], [8.014, 0.499, 7.477], [0.702, 3.87, 9.443], [4.121, 4.557, 3.203], [9.91, 4.591, 1.447], [6.937, 8.163, 8.536], [4.304, 6.917, 0.521], [8.034, 3.14, 8.291], [5.185, 1.725, 2.024], [8.75, 4.58, 4.379], [5.033, 4.278, 0.774], [1.84, 3.162, 2.904], [0.896, 8.581, 4.662], [8.366, 1.759, 3.192], [3.866, 0.836, 9.226], [6.263, 7.874, 2.124], [1.159, 3.445, 6.608], [9.264, 8.419, 7.06], [4.852, 9.727, 7.352], [3.255, 1.646, 6.849], [0.366, 0.696, 2.919], [6.405, 6.06, 4.423], [8.845, 10.01, 5.014], [1.163, 1.38, 8.434], [7.346, 3.786, 2.14], [1.763, 1.477, 0.627], [0.614, 6.117, 6.252], [6.798, 8.769, 6.055], [4.372, 9.52, 1.347], [5.537, 9.985, 3.754], [0.984, 6.464, 9.52], [8.432, 9.83, 2.052], [4.886, 7.155, 7.208], [6.254, 5.053, 8.041], [9.282, 8.017, 10.018], [3.896, 7.599, 3.115], [0.955, 0.968, 5.782], [1.493, 9.12, 9.676], [9.434, 1.674, 0.64]], "Si": [[7.697, 4.702, 8.636], [8.012, 6.004, 4.001], [4.702, 7.958, 1.719], [2.559, 4.578, 2.778], [9.215, 0.953, 2.045], [4.563, 0.351, 2.589], [8.33, 4.821, 1.429], [4.793, 5.555, 7.565], [0.667, 7.901, 0.021], [4.024, 5.348, 0.205], [4.455, 0.989, 7.751], [5.822, 8.455, 7.405], [8.225, 9.559, 6.433], [1.625, 1.913, 6.878], [7.381, 2.021, 7.249]]}}, "structure_relaxed_by_dft": {"cubic_cell_side_angstrom": 10.277, "positions_angstrom": {"Al": [[0.877, 5.11, 0.366], [5.153, 4.729, 4.655], [2.29, 0.369, 9.612], [10.147, 7.52, 5.649], [8.579, 7.52, 8.492], [0.475, 2.223, 9.895], [5.563, 3.4, 2.23], [1.885, 1.501, 2.388], [0.311, 10.224, 4.589], [7.747, 3.115, 4.141]], "Mg": [[0.654, 5.06, 7.839], [8.067, 8.066, 1.413], [0.606, 4.602, 5.019], [5.611, 7.984, 4.123], [1.895, 7.569, 3.248], [7.374, 0.141, 3.676]], "O": [[8.78, 5.797, 8.057], [7.753, 5.077, 10.222], [0.909, 7.605, 1.576], [5.791, 1.925, 7.583], [7.76, 2.413, 5.758], [8.735, 7.241, 4.652], [8.18, 6.211, 2.344], [3.796, 5.28, 8.855], [4.387, 4.869, 6.193], [3.064, 0.539, 3.152], [2.558, 4.994, 1.099], [6.002, 3.335, 4.083], [1.691, 5.603, 3.634], [8.003, 0.51, 7.477], [0.695, 3.867, 9.437], [4.121, 4.549, 3.195], [9.913, 4.6, 1.451], [6.941, 8.156, 8.558], [4.291, 6.921, 0.516], [8.032, 3.153, 8.284], [5.171, 1.718, 2.026], [8.742, 4.598, 4.387], [5.05, 4.286, 0.762], [1.85, 3.145, 2.926], [0.879, 8.574, 4.659], [8.378, 1.768, 3.204], [3.878, 0.863, 9.231], [6.248, 7.868, 2.117], [1.163, 3.443, 6.604], [9.266, 8.428, 7.056], [4.867, 9.744, 7.38], [3.258, 1.638, 6.834], [0.364, 0.688, 2.916], [6.388, 6.057, 4.415], [8.827, 10.02, 5.016], [1.181, 1.375, 8.436], [7.357, 3.779, 2.149], [1.777, 1.472, 0.635], [0.596, 6.112, 6.236], [6.796, 8.777, 6.07], [4.37, 9.512, 1.339], [5.533, 9.966, 3.734], [0.987, 6.453, 9.507], [8.412, 9.84, 2.063], [4.895, 7.169, 7.211], [6.26, 5.067, 8.045], [9.296, 8.002, 10.03], [3.888, 7.603, 3.105], [0.949, 0.969, 5.779], [1.517, 9.11, 9.683], [9.442, 1.678, 0.644]], "Si": [[7.703, 4.714, 8.643], [7.998, 6.011, 3.996], [4.69, 7.955, 1.714], [2.556, 4.571, 2.784], [9.207, 0.962, 2.05], [4.56, 0.34, 2.58], [8.331, 4.822, 1.431], [4.8, 5.568, 7.574], [0.692, 7.882, 0.026], [4.033, 5.352, 0.206], [4.454, 1.012, 7.755], [5.832, 8.468, 7.427], [8.223, 9.568, 6.437], [1.63, 1.912, 6.876], [7.377, 2.036, 7.244]]}}, "run_times": ["a learned potential's quench at 7 K/ps in LAMMPS, 4 melts to a run, 4 runs (399 atoms): 4,432 to 5,170 s each on 4 vCPUs (AMD EPYC).", "a learned potential's quench of 6 small cells in LAMMPS (80 atoms): 225 s on 4 vCPUs (AMD EPYC).", "r²SCAN relaxation, 6 runs (80 to 83 atoms): 23 to 37 s each on 16 vCPUs (Intel Xeon).", "r²SCAN single point, 6 runs (80 to 83 atoms): 7 to 12 s each on 16 vCPUs (Intel Xeon).", "HSE06 single point, 6 runs (80 to 83 atoms): 22 to 35 s each on 16 vCPUs (Intel Xeon)."]}